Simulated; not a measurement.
{"formula": "Ba4RhRe2O12", "space_group": "R3m", "property": "a calculation that gave no result", "of": {"calculation": "magnetocrystalline anisotropy", "settings": {"functional": "r2SCAN", "self-consistent": false}}, "method": {"name": "magnetocrystalline anisotropy, for the crystal as relaxed in r²SCAN", "program": "dft"}, "notes": ["The remaining notes are on the crystal's structure and ground state.", "Without a U, r²SCAN can turn an insulating oxide or halide with moments into a metal.", "The magnetic orders were compared without spin–orbit coupling, which is strong on Re, and can change which is lowest.", "r²SCAN can give a metal moments that are too large, or that the real one lacks, and can choose the wrong order."], "caution": "The crystal's structure or ground state is in some doubt; see the notes after the results.", "structure": {"cell": {"a": 5.774, "c": 28.272}, "sites": [["Ba", "3a", 0, 0, 0], ["Ba", "3a", 0, 0, 0.1583], ["Ba", "3a", 0, 0, 0.4095], ["Ba", "3a", 0, 0, 0.5733], ["Rh", "3a", 0, 0, 0.8722], ["Re", "3a", 0, 0, 0.2853], ["Re", "3a", 0, 0, 0.7761], ["O", "9b", 0.1517, 0.8483, 0.3207], ["O", "9b", 0.1602, 0.8398, 0.7453], ["O", "9b", 0.1752, 0.8248, 0.911], ["O", "9b", 0.1828, 0.8172, 0.4916]], "relaxed_in": "r²SCAN", "starting_structure": "a guess, made by putting other elements into another crystal's structure, and relaxing or resizing it with learned potentials"}, "ground_state": {"method": "r²SCAN", "program": "dft", "energy_above_hull_meV_per_atom": 0, "magnetic_order": "ferromagnetic", "kind_of_order_is_decided_in_this_method": false}, "notes_on_the_results": {"notes": ["The anisotropy is not settled, since the spins' response to spin–orbit coupling could not be solved.", "The remaining notes are on the crystal's structure and ground state.", "The magnetic order is undecided, since the lowest states are too close to rank with confidence.", "The Re ions lie on a symmetry axis and, by a rough count from the net moment, may have their d level partly filled. Uniform strains that split it led to no clearly lower state, but no run started from a Jahn–Teller distortion that alternates from ion to ion. So r²SCAN could have missed a gap that needs such a distortion, or an order of the orbitals or charges.", "The ground state's Fermi level lies about 0.2 eV above a gap of about 1.3 eV, with 1 electron between them for every 19 atoms."]}, "run_times": {"this_calculation": ["r²SCAN single point with force-theorem magnetic anisotropy, stopped by an error (19 atoms, 196 k-points, spin-polarised): 2.2 min on 16 vCPUs (Intel Xeon)."]}}